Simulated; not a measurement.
{"property": "how strain changes a point defect's energies", "host": "polar Hf0.5Zr0.5O2 with its cations ordered", "formula": "HfZrO4", "defect": "an interstitial H", "symbol": "H_i", "method": "Plane-wave PAW DFT, in a supercell of 144 sites with one k-point away from Γ, Gaussian smearing of 0.01 eV and no symmetry, at 0 K and without vibrations, dispersion or spin–orbit coupling. Each charge starts from its own lowest site, structure and spin, which a search of many sites, rebonded shapes and random moves had found in r²SCAN and HSE06, without strain and with an older build. HSE06 relaxed the atoms to 0.005 eV/Å without strain, and to 0.01 at each strain of the series. DD-r²SCAN and r²SCAN each moved the atoms again, without strain. Each method has its own lattice and elastic constants, and its cutoff's middle is 510 eV in HSE06, 570 eV in DD-r²SCAN and 570 eV in r²SCAN. DD-r²SCAN is a dielectric-dependent global hybrid on r²SCAN, whose 20.5% of exact exchange is the inverse of r²SCAN's optical permittivity. Each relaxed cell was searched for lower electronic states. A strained one starts from the unstrained structure and magnetic order, so another form may come lower under strain. Dipoles come from the stress less the perfect supercell's, averaged over the defect's own symmetry. Charged formation energies have Kumagai and Oba's correction, with r²SCAN's static permittivity and its slope in the strain. Their dipoles take the band edge's own slope, in place of the program's estimated offset.", "known_error": "Against measurements, and as a share of their mean size, HSE06 missed the volumes of 12 dopants in Si, Ge, GaAs and diamond by 20% on average, the pressure shifts of 16 levels in Si, Ge, GaAs and InP by 19%, and the traceless dipoles of 6 defects in Si and diamond by 26%, with every clear sign right. Most of those levels' shifts are largely the band's own. No other host was checked, and so no oxide or nitride.", "definitions": "Strain and stress are positive in tension. The conventional cell's a lies along x and its b in the plane of x and y, and tensors are listed as xx, yy, zz, yz, xz and xy. The elastic dipole is minus the formation energy's slope in the strain, with the atoms' chemical potentials fixed. The relaxation volume is that energy's slope in the pressure, where 1 Å³ is 6.24 meV/GPa. It's the crystal's change of volume at a fixed number of sites. An atom's listed neighbours are only its nearest, and may leave out bonds that are over about a tenth longer. A charged defect's values depend on where its electrons go, and have the Fermi level tied to the valence band's top unless they name the conduction band. Where a strain splits either edge, dipoles and slopes take its mean, while the series takes the highest valence state and the lowest conduction one. Under biaxial strain the crystal is a film on the named plane with a free face, and under uniaxial stress a bar along the named direction with free sides, both by linear elasticity. The values hold only for the printed form and its copies under the host's symmetry. Any form on an unlike site or along an unlike bond wasn't strained, though it can lie close in energy and have slopes of the other sign.", "notes": [], "host_crystal": {"space_group": "Pc", "a_b_c_Å": {"HSE06": [5.256, 5.046, 5.072], "DD-r²SCAN": [5.242, 5.034, 5.059], "r²SCAN": [5.265, 5.051, 5.078]}, "β_in_HSE06_degrees": 90.2, "volume_per_atom_Å3": {"HSE06": 11.21, "DD-r²SCAN": 11.13, "r²SCAN": 11.25}, "bulk_modulus_GPa": {"HSE06": 215, "DD-r²SCAN": 227, "r²SCAN": 214}, "elastic_constants_in_HSE06_GPa": {"C11": 370, "C12": 141, "C13": 105, "C22": 415, "C23": 132, "C25": 3, "C33": 406, "C35": 3, "C44": 95, "C46": -2, "C55": 88, "C66": 130}, "band_gap_eV": {"HSE06": 5.63, "DD-r²SCAN": 6.36, "r²SCAN": 4.47}, "gap_under_pressure_meV_per_GPa": {"HSE06": 10.9, "DD-r²SCAN": 13.5, "r²SCAN": 13.0}, "dipole_to_add_per_unit_charge_for_the_conduction_band_in_HSE06_eV": [-0.3, 3.6, 4.3, 0.0, 0.6, 0.0]}, "states": [{"charge": 1, "net_spin_μB": 0, "structure_in_HSE06": {"point_group_within_0.1_Å": "1", "in_words": "One H lies between the sites, with 1 O at 0.97 Å.", "nearest_atoms_Å": ["H 0.00 0.00 0.00", "O -0.73 0.56 -0.31"]}, "Bader_charges_and_volumes_in_HSE06": "H +0.58 e and 1.6 Å³; the perfect host's Hf +2.78 e and 9.7 Å³; the perfect host's O -1.38 e and 11.9 Å³; the perfect host's Zr +2.74 e and 9.8 Å³", "elastic_dipole_eV": {"HSE06": [4.0, 0.4, 2.6, 2.0, -0.4, 2.6], "DD-r²SCAN": [3.9, 0.2, 2.4, 2.0, -0.3, 2.7], "r²SCAN": [3.8, 0.4, 2.4, 2.0, -0.4, 2.6]}, "relaxation_volume_Å3": {"HSE06": 1.9, "DD-r²SCAN": 1.6, "r²SCAN": 1.7}, "relaxation_volume_with_the_Fermi_level_at_the_conduction_band_Å3": {"HSE06": 3.6, "DD-r²SCAN": 3.8, "r²SCAN": 3.8}, "slopes_of_the_formation_energy": {"meV_per_%_of_biaxial_strain": {"(0 0 1)": {"HSE06": -28, "DD-r²SCAN": -27, "r²SCAN": -27}}, "meV_per_%_of_strain_under_uniaxial_stress": {"[1 0 0]": {"HSE06": -34, "DD-r²SCAN": -34, "r²SCAN": -33}}}}, {"charge": -1, "net_spin_μB": 0, "structure_in_HSE06": {"point_group_within_0.1_Å": "1", "in_words": "One H lies between the sites, with 1 Zr at 1.95 Å, 1 Hf at 2.02 Å, 4 O at 2.12 to 2.31 Å and 1 Hf at 2.55 Å. One O has 1 Hf at 2.08 Å, 1 Zr at 2.12 Å, 1 H at 2.12 Å, 1 Hf at 2.26 Å and 1 Zr at 2.49 Å, and lies 0.57 Å from a site of O, which in the perfect crystal has 3 neighbours at a mean 2.11 Å.", "nearest_atoms_Å": ["O -0.30 -0.60 -0.82", "H 0.30 0.60 0.82", "Zr 0.46 0.77 2.75", "Hf -1.67 0.72 0.38", "Hf 0.81 -1.94 0.31", "Zr 0.48 0.71 -2.29", "O -0.67 2.33 1.64", "O 2.12 1.80 1.58", "O -1.34 -0.24 2.19", "Zr -2.03 -1.84 -2.11", "Hf 0.82 3.04 0.32"]}, "Bader_charges_and_volumes_in_HSE06": "H -0.52 e and 5.4 Å³; O -1.38 e and 11.4 Å³", "elastic_dipole_eV": {"HSE06": [-1.2, 6.9, 6.6, -1.7, -2.6, -0.7], "DD-r²SCAN": [-1.1, 7.4, 7.2, -1.9, -2.9, -0.5], "r²SCAN": [-1.1, 7.1, 7.0, -1.8, -2.7, -0.5]}, "relaxation_volume_Å3": {"HSE06": 2.8, "DD-r²SCAN": 3.1, "r²SCAN": 3.1}, "relaxation_volume_with_the_Fermi_level_at_the_conduction_band_Å3": {"HSE06": 1.1, "DD-r²SCAN": 0.9, "r²SCAN": 1.0}, "slopes_of_the_formation_energy": {"meV_per_%_of_biaxial_strain": {"(0 0 1)": {"HSE06": -19, "DD-r²SCAN": -20, "r²SCAN": -18}}, "meV_per_%_of_strain_under_uniaxial_stress": {"[1 0 0]": {"HSE06": 44, "DD-r²SCAN": 47, "r²SCAN": 45}}}}], "levels": [{"transition": "(+1/-1)", "above_the_valence_band_eV": {"HSE06": 4.02, "DD-r²SCAN": 4.39, "r²SCAN": 3.19}, "growth_of_its_distance_from_the_valence_band_meV_per_GPa": {"HSE06": 3, "DD-r²SCAN": 5, "r²SCAN": 4}, "growth_of_its_distance_from_the_conduction_band_meV_per_GPa": {"HSE06": 8, "DD-r²SCAN": 9, "r²SCAN": 9}}], "agreement_of_the_methods": "Each of the defect's volumes and slopes has 3 methods. Of the 10 that aren't close to zero, they agree on every sign, and their range is a median 8% of the largest size. They agree on the order of the charges' volumes.", "series_in_HSE06": {"hydrostatic_pressure": {"volume_change_%": [-1.5, 0.0, 1.5], "pressure_GPa": [3.38, 0.0, -3.06], "band_gap_eV": [5.668, 5.627, 5.598], "charge_+1": {"change_in_formation_energy_meV": [36, 0, -41], "the_same_at_the_conduction_band_meV": [77, 0, -70], "mean_distance_from_H_to_its_1_nearest_O_Å": [0.969, 0.969, 0.969]}, "charge_-1": {"change_in_formation_energy_meV": [60, 0, -52], "mean_distance_from_H_to_its_1_nearest_Zr_Å": [1.942, 1.946, 1.953]}, "(+1/-1)_above_the_valence_band_eV": [4.032, 4.02, 4.014]}, "biaxial_strain_on_(0 0 1)": {"strain_%": [-2.0, -1.0, 0.0, 1.0, 2.0], "stress_GPa": [-10.21, -4.89, 0.0, 4.36, 8.01], "volume_change_per_unit_strain": 1.42, "band_gap_eV": [5.648, 5.638, 5.627, 5.625, 5.643], "rise_of_the_valence_top_beyond_its_mean_slope_meV": [0, -1, 0, -4, -19], "charge_+1": {"change_in_formation_energy_meV": [63, 29, 0, -30, -65], "the_same_at_the_conduction_band_meV": [84, 41, 0, -32, -49], "mean_distance_from_H_to_its_1_nearest_O_Å": [0.969, 0.969, 0.969, 0.968, 0.968]}, "charge_-1": {"change_in_formation_energy_meV": [-5, 11, 0, -20, -41], "mean_distance_from_H_to_its_1_nearest_Zr_Å": [1.994, 1.964, 1.946, 1.934, 1.927]}, "(+1/-1)_above_the_valence_band_eV": [3.986, 4.01, 4.02, 4.025, 4.032]}, "uniaxial_stress_along_[1 0 0]": {"strain_%": [-1.0, 0.0, 1.0], "stress_GPa": [-3.24, 0.0, 2.98], "volume_change_per_unit_strain": 0.55, "band_gap_eV": [5.607, 5.627, 5.648], "charge_+1": {"change_in_formation_energy_meV": [36, 0, -32], "the_same_at_the_conduction_band_meV": [16, 0, -11], "mean_distance_from_H_to_its_1_nearest_O_Å": [0.968, 0.969, 0.969]}, "charge_-1": {"change_in_formation_energy_meV": [-46, 0, 42], "mean_distance_from_H_to_its_1_nearest_Zr_Å": [1.949, 1.946, 1.944]}, "(+1/-1)_above_the_valence_band_eV": [3.979, 4.02, 4.057]}}, "run_times": ["HSE06 relaxation and search for lower states of the perfect supercell, in the DFT code (144 atoms): 38 s on one H100.", "HSE06 relaxation and search for lower states, in the DFT code (145 atoms): 45 s on one H100.", "HSE06 relaxations and searches for lower states under strain of the perfect supercell, in the DFT code, 2 runs (144 atoms): 71 to 140 s each on one H200.", "HSE06 relaxations and searches for lower states under strain of the perfect supercell, in the DFT code (144 atoms): 72 s on one H100.", "HSE06 relaxations and searches for lower states under strain, in the DFT code, 2 runs (145 atoms): 262 to 324 s each on one H200.", "HSE06 relaxation and search for lower states, in the DFT code (145 atoms): 37 s on one H200.", "DD-r²SCAN relaxation and search for lower states of the perfect supercell, in the DFT code (144 atoms): 51 s on one H100.", "DD-r²SCAN relaxation and search for lower states, in the DFT code (145 atoms): 49 s on one H200.", "DD-r²SCAN relaxation and search for lower states, in the DFT code (145 atoms): 53 s on one H100.", "r²SCAN relaxation and search for lower states of the perfect supercell, in the DFT code (144 atoms): 185 s on 8 vCPUs (AMD EPYC).", "r²SCAN relaxation and search for lower states, in the DFT code, 2 runs (145 atoms): 182 to 238 s each on 8 vCPUs (AMD EPYC)."]}